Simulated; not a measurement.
{"formula": "Zr2Nb2Pd", "space_group": "I4/mmm", "property": "orbital make-up of the electronic states", "method": {"name": "r²SCAN, with Löwdin's projections of the states", "program": "our DFT code", "known_error": "In our tests on 61 crystals, our DFT code and VASP agreed within 0.05 eV on a centre and 1 point on a share nine times in ten, but another choice of orbitals often changes a share by 10 to 60% of itself, and typically moves a centre by 0.1 eV, or by 0.3 for an early metal's d and 0.7 for a metal's p."}, "notes": ["Our DFT code projects the states on free atoms' orbitals, made orthogonal by Löwdin's method, and our own script averages over energy, so counts and shares are approximate.", "A shell's centre is the mean energy of the middle 80% of its filled states, over all its element's atoms, and its marks are the means around their 10% and 90% points. Its count includes its share of the bonds, so a formally empty shell has one too.", "Energies are from the Fermi level, and states are counted down to −12 eV, or −17 for Zr 4d and Nb 4d. A shell may have gaps between its marks, so its centre is a mean and needn't be a level. Weight in a distant band can pull a mark far out, and the centre too.", "Densities of states are of both spins, and are converged to about 5%, except beside narrow peaks and in dips. Those at the Fermi level are averaged over about 0.1 eV, so beside a steep edge they take in its tail.", "The rest of the states lies in shells that aren't named, such as most elements' outer s, or in no orbital, as between the atoms. Most metals' empty p shells aren't projected on, so their neighbours' counts and shares take in part of that weight."], "values": {"filled_shells": {"Zr 4d": {"electrons_per_atom": 3.0, "centre_eV": -1.87, "lower_mark_eV": -4.2, "upper_mark_eV": -0.3}, "Nb 4d": {"electrons_per_atom": 4.3, "centre_eV": -1.57, "lower_mark_eV": -3.1, "upper_mark_eV": -0.4}, "Pd 4d": {"electrons_per_atom": 9.2, "centre_eV": -3.82, "lower_mark_eV": -4.5, "upper_mark_eV": -2.4}}, "states_at_the_fermi_level_per_eV_per_atom": 0.87, "mean_states_per_eV_per_atom_in_ranges_from_the_fermi_level": {"−1.5 to 0 eV": 1.15, "−0.3 to 0 eV": 0.98, "0 to 0.3 eV": 0.79, "0 to 1.5 eV": 0.84}, "shares_at_the_fermi_level_percent": {"Nb 4d": 42, "Zr 4d": 38, "Pd 4d": 4, "the rest": 17}, "states_at_the_fermi_level_per_eV_per_atom_of_its_element": {"Zr 4d": 0.83, "Nb 4d": 0.91, "Pd 4d": 0.16}}, "structure": {"cell": {"a": 3.364, "c": 16.833}, "sites": [["Zr", "4e", 0, 0, 0.4003], ["Nb", "4e", 0, 0, 0.2053], ["Pd", "2a", 0, 0, 0]], "relaxed_in": "r²SCAN", "starting_structure": "a guess, made by putting other elements into another crystal's structure, and relaxing or resizing it with learned potentials"}, "ground_state": {"method": "r²SCAN", "program": "our DFT code", "energy_above_hull_meV_per_atom": 0, "magnetic_order": "none"}, "notes_on_the_results": {"notes": ["Within 1.5 eV of the Fermi level the density of states, per eV and atom and averaged over about 0.1 eV, is highest (1.62) at −1.00 eV. It stays above half of that from −1.93 to +0.13 eV, which reaches beyond those 1.5 eV. Within 1.5 eV of the Fermi level it is lowest (0.59) at +1.40 eV."]}, "run_times": {"this_property": ["Our DFT code, r²SCAN single point with density of states (5 atoms, 11×11×11 k-mesh, 20×20×20 k-mesh for the density of states): 17 s on 16 vCPUs (AMD EPYC)."]}}